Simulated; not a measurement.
{"series": "Re at the grain boundaries of Mo (bcc)", "what_changes": "the boundary", "about": "These values are gathered from the members' own records, and the series may have further members that aren't given here. A pair of members is compared in the methods that have both. The methods disagree on it if two put it in opposite orders, each by more than any stated margin, and it's otherwise too close to tell if one is within that margin. Signs are counted likewise. A percentage is null where the mean size is within the margin. Agreement between methods doesn't show that they're right.", "quantities": [{"quantity": "segregation energy, in eV: the guest's lowest form at the boundary less its lowest in the bulk, so negative where it's bound", "methods_and_checks": ["r²SCAN relaxations, from a learned potential's search, with the other methods as single points on those structures, scaled to their own lattices. They're at 0 K, with one guest in a small periodic cell. In our tests on 14 cases in metals, twice the area moved the lowest segregation energy by 0.04 eV on average (6% of the mean size, and at most 0.20 eV), and the change in the work of separation by 0.05 eV on average (5% of the mean size, and at most 0.39 eV). Harder searches on other potentials found a form over 0.05 eV lower, in the bulk or at the boundary, in none of 40 random cases, and on the faces in 1 of 40. This sort missed its lab check, of segregation energies in metals. Differences between guests' enthalpies in one metal were off by 0.43 eV, or 139% of their measured size. The median of three of our higher-energy boundaries stood for a polycrystal. Ours is the lowest site's energy at 0 K, while a measurement is made hot, and averages over many sites."], "members": [{"member": "Σ3 (112)[1-10] symmetric tilt boundary", "r²SCAN": -0.15, "PBEsol": -0.15, "RPBE": -0.15}, {"member": "Σ3 (110) twist boundary", "r²SCAN": -0.15, "PBEsol": -0.15, "RPBE": -0.15}, {"member": "Σ5 (310)[001] symmetric tilt boundary", "r²SCAN": -0.16, "PBEsol": -0.17, "RPBE": -0.17}, {"member": "Σ13 (431)[-111] symmetric tilt boundary", "r²SCAN": -0.36, "PBEsol": -0.34, "RPBE": -0.34}, {"member": "Σ11 (332)[1-10] symmetric tilt boundary", "r²SCAN": -0.51, "PBEsol": -0.48, "RPBE": -0.48}, {"member": "Σ13 (510)[001] symmetric tilt boundary", "r²SCAN": -0.29, "PBEsol": -0.26, "RPBE": -0.27}, {"member": "Σ7 (321)[-111] symmetric tilt boundary", "r²SCAN": -0.36, "PBEsol": -0.34, "RPBE": -0.34}, {"member": "Σ3 (111)[1-10] symmetric tilt boundary", "r²SCAN": -0.48, "PBEsol": -0.46, "RPBE": -0.46}, {"member": "Σ11 (113)[1-10] symmetric tilt boundary", "r²SCAN": -0.47, "PBEsol": -0.44, "RPBE": -0.45}, {"member": "Σ17 (530)[001] symmetric tilt boundary", "r²SCAN": -0.31, "PBEsol": -0.31, "RPBE": -0.31}, {"member": "Σ9 (114)[1-10] symmetric tilt boundary", "r²SCAN": -0.56, "PBEsol": -0.53, "RPBE": -0.53}, {"member": "Σ19 (116)[1-10] symmetric tilt boundary", "r²SCAN": -0.51, "PBEsol": -0.48, "RPBE": -0.48}, {"member": "Σ5 (210)[001] symmetric tilt boundary", "r²SCAN": -0.31, "PBEsol": -0.3, "RPBE": -0.29}, {"member": "Σ9 (221)[1-10] symmetric tilt boundary", "r²SCAN": -0.51, "PBEsol": -0.48, "RPBE": -0.49}, {"member": "Σ5 (001) twist boundary", "r²SCAN": -0.41, "PBEsol": -0.44, "RPBE": -0.43}], "agreement": {"margin": 0.05, "all methods": {"on_each_member's_sign": {"agree": 15, "disagree": 0}, "on_each_pair's_order": {"agree": 74, "disagree": 0, "too_close_to_tell": 31}}, "PBEsol against r²SCAN": {"on_each_member's_sign": {"agree": 15, "disagree": 0}, "on_each_pair's_order": {"agree": 74, "disagree": 0, "too_close_to_tell": 31}, "mean_difference": 0.014, "mean_absolute_difference_as_percent_of_the_mean_size": 5.2, "mean_absolute_difference_in_changes_between_members_as_percent_of_their_mean_size": 12.4}, "RPBE against r²SCAN": {"on_each_member's_sign": {"agree": 15, "disagree": 0}, "on_each_pair's_order": {"agree": 75, "disagree": 0, "too_close_to_tell": 30}, "mean_difference": 0.0133, "mean_absolute_difference_as_percent_of_the_mean_size": 4.7, "mean_absolute_difference_in_changes_between_members_as_percent_of_their_mean_size": 10.3}}}, {"quantity": "change in the ideal work of separation, in eV for each guest, when the boundary is parted into two free faces, with the guest in its lowest form on or just under either face", "methods_and_checks": ["r²SCAN relaxations, from a learned potential's search, with the other methods as single points on those structures, scaled to their own lattices. They're at 0 K, with one guest in a small periodic cell. In our tests on 14 cases in metals, twice the area moved the lowest segregation energy by 0.04 eV on average (6% of the mean size, and at most 0.20 eV), and the change in the work of separation by 0.05 eV on average (5% of the mean size, and at most 0.39 eV). Harder searches on other potentials found a form over 0.05 eV lower, in the bulk or at the boundary, in none of 40 random cases, and on the faces in 1 of 40. This sort passed its lab check, of the sign of a guest's effect on cohesion in metals. Most of those measurements are loose, and the size of the change is unchecked."], "members": [{"member": "Σ3 (112)[1-10] symmetric tilt boundary", "r²SCAN": 0.08, "PBEsol": 0.1, "RPBE": 0.08}, {"member": "Σ3 (110) twist boundary", "r²SCAN": 0.14, "PBEsol": 0.14, "RPBE": 0.12}, {"member": "Σ5 (310)[001] symmetric tilt boundary", "r²SCAN": 0.16, "PBEsol": 0.16, "RPBE": 0.17}, {"member": "Σ13 (431)[-111] symmetric tilt boundary", "r²SCAN": 0.26, "PBEsol": 0.24, "RPBE": 0.23}, {"member": "Σ11 (332)[1-10] symmetric tilt boundary", "r²SCAN": 0.41, "PBEsol": 0.4, "RPBE": 0.37}, {"member": "Σ13 (510)[001] symmetric tilt boundary", "r²SCAN": 0.16, "PBEsol": 0.13, "RPBE": 0.15}, {"member": "Σ7 (321)[-111] symmetric tilt boundary", "r²SCAN": 0.25, "PBEsol": 0.24, "RPBE": 0.22}, {"member": "Σ3 (111)[1-10] symmetric tilt boundary", "r²SCAN": 0.21, "PBEsol": 0.23, "RPBE": 0.2}, {"member": "Σ11 (113)[1-10] symmetric tilt boundary", "r²SCAN": 0.35, "PBEsol": 0.33, "RPBE": 0.33}, {"member": "Σ17 (530)[001] symmetric tilt boundary", "r²SCAN": 0.28, "PBEsol": 0.28, "RPBE": 0.25}, {"member": "Σ9 (114)[1-10] symmetric tilt boundary", "r²SCAN": 0.44, "PBEsol": 0.42, "RPBE": 0.42}, {"member": "Σ19 (116)[1-10] symmetric tilt boundary", "r²SCAN": 0.35, "PBEsol": 0.32, "RPBE": 0.33}, {"member": "Σ5 (210)[001] symmetric tilt boundary", "r²SCAN": 0.19, "PBEsol": 0.19, "RPBE": 0.17}, {"member": "Σ9 (221)[1-10] symmetric tilt boundary", "r²SCAN": 0.32, "PBEsol": 0.31, "RPBE": 0.3}, {"member": "Σ5 (001) twist boundary", "note": "The host's moves on the faces count from a stored cell, which moves by up to 0.5 Å with no guest.", "r²SCAN": 0.26, "PBEsol": 0.3, "RPBE": 0.29}], "agreement": {"margin": 0.05, "all methods": {"on_each_member's_sign": {"agree": 15, "disagree": 0}, "on_each_pair's_order": {"agree": 69, "disagree": 0, "too_close_to_tell": 36}}, "PBEsol against r²SCAN": {"on_each_member's_sign": {"agree": 15, "disagree": 0}, "on_each_pair's_order": {"agree": 72, "disagree": 0, "too_close_to_tell": 33}, "mean_difference": -0.00467, "mean_absolute_difference_as_percent_of_the_mean_size": 6.0, "mean_absolute_difference_in_changes_between_members_as_percent_of_their_mean_size": 18.2}, "RPBE against r²SCAN": {"on_each_member's_sign": {"agree": 15, "disagree": 0}, "on_each_pair's_order": {"agree": 73, "disagree": 0, "too_close_to_tell": 32}, "mean_difference": -0.0153, "mean_absolute_difference_as_percent_of_the_mean_size": 8.0, "mean_absolute_difference_in_changes_between_members_as_percent_of_their_mean_size": 15.5}}}]}